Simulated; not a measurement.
{"material": "amorphous Ge₁₃Si₁₀Se₇₇", "family": "chalcogenide glasses", "design": {"Ge": 13, "As": 0, "Sb": 0, "Si": 10, "Ga": 0, "chalcogens": {"Se": 100}}, "nominal_atomic_percent": {"Ge": 13, "Si": 10, "Se": 77.0}, "method": "One small cell of this glass, which a learned potential quenched from the melt. r²SCAN-D3 in the DFT code relaxed the atoms without spin, in a cell whose volume the potential had set, and HSE06 was run on the result. A gap lies between a cell's highest filled and lowest empty levels at Γ. The gap without tail states leaves about four orbitals per hundred atoms out of each band. The formation energy is from the elements' crystals, with no correction. The quench is many orders of magnitude faster than any real melt's, and the glass has no hydrogen or pores, so a deposited film may be denser or lighter. This composition may crystallise or unmix when it is really melted. In tests r²SCAN-D3 lowered the potential's resting cells by 20 to 75 meV/atom, so the potential's structures are approximate.", "check_against_measurements": "None of these values has been checked against measurements.", "atoms_in_the_cell": {"Ge": 10, "Se": 61, "Si": 8}, "shows_crystalline_order": false, "formation_energy_ev_per_atom": -0.168, "r2scan_gap_ev": 0.437, "r2scan_gap_without_tail_states_ev": 1.826, "hse06_gap_ev": 0.641, "hse06_gap_without_tail_states_ev": 2.439, "relaxation": {"converged": true, "steps": 22, "energy_change_ev": -2.312, "largest_force_left_ev_per_angstrom": 0.05}, "structure_from_the_learned_potential": {"cubic_cell_side_angstrom": 13.741, "positions_angstrom": {"Ge": [[3.338, 10.061, 3.062], [0.301, 11.134, 1.443], [6.545, 9.349, 1.484], [8.635, 8.654, 6.003], [7.565, 9.837, 12.37], [0.825, 7.651, 2.147], [5.764, 1.829, 1.191], [13.623, 11.759, 11.508], [6.484, 3.24, 7.833], [1.06, 11.371, 8.737]], "Se": [[13.086, 10.171, 9.804], [8.41, 1.886, 7.548], [11.993, 5.183, 6.415], [6.267, 10.881, 9.402], [5.356, 9.594, 13.176], [12.795, 2.253, 5.566], [8.553, 10.996, 6.266], [11.171, 13.5, 9.389], [10.32, 4.183, 12.676], [11.153, 13.391, 6.965], [0.112, 0.803, 4.039], [2.087, 12.052, 2.751], [3.435, 2.326, 1.352], [5.234, 0.22, 9.017], [0.804, 6.573, 10.639], [6.089, 13.417, 0.25], [13.136, 4.802, 9.883], [3.08, 10.158, 8.58], [9.553, 8.079, 3.894], [12.124, 13.014, 3.657], [4.945, 3.558, 6.041], [11.397, 4.445, 2.574], [1.41, 4.262, 3.206], [11.742, 12.936, 12.221], [11.529, 2.102, 9.552], [6.643, 1.594, 3.383], [10.887, 11.108, 6.651], [2.531, 0.724, 13.589], [1.826, 6.177, 7.24], [8.942, 4.773, 9.917], [2.972, 8.368, 1.437], [7.898, 11.663, 10.916], [0.724, 11.838, 6.446], [8.121, 7.963, 11.025], [6.765, 8.571, 9.178], [0.142, 6.265, 0.343], [12.285, 12.743, 1.238], [8.368, 1.244, 11.234], [9.848, 7.757, 7.854], [0.809, 2.631, 7.103], [6.461, 6.942, 1.991], [9.739, 1.373, 0.989], [2.73, 6.136, 9.431], [7.282, 5.406, 8.332], [0.948, 6.361, 4.15], [2.801, 8.991, 5.125], [6.773, 3.559, 13.619], [5.654, 10.682, 3.218], [13.398, 2.568, 0.369], [6.497, 7.672, 5.725], [8.266, 4.661, 4.307], [11.96, 7.506, 6.892], [4.802, 4.798, 2.722], [4.462, 12.283, 5.798], [12.988, 9.341, 2.621], [1.198, 10.524, 13.078], [1.323, 13.181, 10.224], [3.667, 0.247, 7.267], [5.143, 2.487, 9.654], [4.377, 13.625, 12.409], [8.696, 10.012, 0.694]], "Si": [[11.202, 3.095, 0.737], [9.276, 2.528, 9.568], [0.1, 4.735, 7.689], [2.798, 10.845, 6.43], [6.185, 3.716, 4.119], [8.753, 2.575, 13.05], [13.493, 4.449, 1.659], [7.641, 6.838, 3.947]]}}, "structure_relaxed_by_dft": {"cubic_cell_side_angstrom": 13.741, "positions_angstrom": {"Ge": [[3.721, 9.997, 3.05], [0.857, 11.326, 1.302], [6.815, 9.333, 1.405], [8.738, 8.65, 6.083], [7.731, 9.714, 12.292], [0.831, 7.937, 2.073], [5.522, 1.769, 1.263], [13.624, 11.713, 11.592], [6.384, 3.166, 7.774], [0.94, 11.226, 8.79]], "Se": [[12.931, 10.125, 9.933], [8.096, 1.491, 7.627], [12.091, 5.452, 6.597], [6.085, 10.359, 9.662], [5.526, 9.757, 13.185], [12.615, 2.332, 5.675], [8.576, 11.019, 5.964], [10.95, 13.131, 9.911], [9.789, 4.33, 12.573], [11.178, 13.262, 7.44], [0.385, 1.358, 4.153], [2.778, 12.07, 2.453], [3.332, 2.617, 1.671], [4.875, 0.356, 9.278], [1.901, 6.604, 10.345], [5.606, 13.33, 0.357], [0.337, 4.844, 10.06], [2.926, 9.907, 8.604], [9.772, 7.753, 4.126], [13.09, 13.077, 3.748], [4.864, 3.495, 6.017], [11.117, 4.809, 2.299], [0.965, 4.631, 3.194], [11.947, 12.877, 12.71], [11.212, 1.712, 9.796], [6.479, 1.393, 3.404], [10.933, 11.325, 6.286], [2.062, 0.736, 13.629], [1.904, 6.132, 6.885], [9.041, 4.529, 9.668], [3.134, 8.264, 1.522], [8.044, 11.293, 10.548], [0.67, 11.585, 6.472], [7.866, 7.535, 11.288], [6.809, 8.136, 9.227], [0.076, 6.675, 0.213], [13.262, 13.321, 1.218], [7.884, 1.172, 11.288], [9.903, 8.027, 8.08], [0.28, 2.545, 7.555], [6.728, 7.004, 1.873], [9.703, 1.483, 0.876], [3.404, 5.96, 8.703], [7.607, 5.183, 7.895], [0.204, 6.704, 3.989], [3.059, 8.982, 5.084], [6.558, 3.558, 0.088], [6.031, 10.63, 3.213], [13.146, 3.1, 13.723], [6.58, 7.711, 5.703], [8.055, 4.531, 4.077], [12.04, 7.771, 7.156], [4.462, 4.545, 2.712], [4.37, 12.359, 6.003], [13.258, 9.832, 2.551], [1.327, 10.397, 12.944], [1.21, 13.113, 10.185], [3.353, 0.145, 7.473], [4.837, 2.664, 9.535], [3.848, 13.561, 12.535], [8.973, 9.909, 0.573]], "Si": [[10.945, 3.364, 0.55], [8.995, 2.23, 9.585], [0.226, 4.834, 7.761], [2.819, 10.736, 6.486], [5.999, 3.532, 4.044], [8.416, 2.557, 13.024], [13.239, 4.841, 1.459], [7.709, 6.79, 3.921]]}}, "run_times": ["a learned potential's quench at 0.5 K/ps in LAMMPS, 4 melts to a run, 4 runs (400 atoms): 5,566 to 5,975 s each on 4 vCPUs (AMD EPYC).", "a learned potential's quench of 6 small cells in LAMMPS (79 atoms): 259 s on 4 vCPUs (AMD EPYC).", "r²SCAN-D3 relaxation, 6 runs (79 to 81 atoms): 252 to 713 s each on 16 vCPUs (AMD EPYC, Intel Xeon).", "r²SCAN-D3 single point, 6 runs (79 to 81 atoms): 9 to 46 s each on 16 vCPUs (AMD EPYC, Intel Xeon).", "HSE06 single point, 6 runs (79 to 81 atoms): 40 to 54 s each on 16 vCPUs (AMD EPYC, Intel Xeon)."]}